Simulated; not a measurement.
{"material": "P3₂21 CaIr₂P₂(10-10) on P4₂/nmc HfO₂(101)", "family": "junctions of semiconductors and insulators", "design": {"substrate": "HfO2 P4_2/nmc", "film": "CaIr2P2", "fit": 1}, "method": "One abrupt interface between two stoichiometric slabs in vacuum, at 0 K, with the film strained to the substrate. Indices are on the axes of each space group's standard setting. Each crystal was relaxed beforehand in r²SCAN+rVV10 in VASP. The learned potential PET-MAD ranked its faces and endings, and with D3 chose the arrangement, and but for magnetic metals and some other magnets set the film's thinning and inner displacements and each slab's far face, which DFT holds as they are. r²SCAN+rVV10 in our DFT code (PAW, 480 eV, dipole correction) relaxed up to 6 Å on each side of the interface, and the same atoms of each slab alone, for up to three pairs of endings. The values are those of the pair with the highest work of separation less the cost of its two cuts, which is the potential's less what the bare slabs gain in DFT. Band edges are those of the unstrained bulk crystals in HSE06, plus any spin–orbit shift from r²SCAN in VASP, lined up by the atoms' potentials in each slab's middle, and followed to the interface along any field there.", "check_against_measurements": {"summary": "The valence offsets were compared with published measurements on 103 pairs, whatever face was measured, and the conduction offsets on 40, many of them derived from measured gaps. They were 0.91 and 0.93 eV off (root mean square). Half of the valence offsets were within 0.38 eV, but 19 missed by over 1 eV, and the worst by 3.9 eV. Sorted afterwards, those with a face that is said to be made neutral by a partly filled plane, or with a warning of a field, did no better than predicting no change, and those with a gap of over 6 eV were about 1.2 eV off. The work and the dipole are unchecked. About a fifth of the library was added after this comparison: most of its magnets, ordered alloys and semimetals, every crystal of over 24 atoms, and those with Pr, Nd or a noble gas.", "properties": {"valence offset": {"bar": "missed, with a mean error in a change of 0.92 eV, against a bar of 0.35 and 1.76 for predicting no change", "least_change_taken_as_resolved": "0.95 eV"}, "conduction offset": {"bar": "missed, with a mean error in a change of 0.70 eV, against a bar of 0.35 and 1.42 for predicting no change", "least_change_taken_as_resolved": "0.95 eV"}}}, "warnings": ["Nothing tests how far the two crystals would react in time, or whether this interface could be grown. Other faces, endings or oxygen contents can give very different values."], "caution": "Some of these results are doubtful; see the notes after them.", "substrate": {"formula": "HfO2", "space_group": "P4_2/nmc", "lattice_lengths_A": [3.564, 3.564, 5.152], "face": "(101)", "cells_in_the_ending": 1, "outer_planes_before_relaxing": "O₂, Hf₂ at 0.9 Å, O₂ at 1.6 Å, O₂ at 3.1 Å", "on_the_relaxed_bare_face": "each element's outermost atom lies at a depth of 0.0 Å for O and 0.8 Å for Hf", "hse06_gap_eV": 6.3, "r2scan_rvv10_gap_without_spin_orbit_coupling_eV": 5.16, "spin_orbit_coupling_included": true, "bare_ionisation_energy_eV": 8.32, "bare_electron_affinity_eV": 2.02}, "film": {"formula": "CaIr2P2", "space_group": "P3_221", "lattice_lengths_A": [6.59, 6.59, 7.04], "face": "(10-10)", "cells_in_the_ending": 1, "outer_planes_before_relaxing": "Ir, Ca at 0.7 Å, P at 1.0 Å, P at 1.7 Å (the cut goes through a plane of Ir₂, and leaves it partly filled, with Ir)", "on_the_relaxed_bare_face": "each element's outermost atom lies at a depth of 0.0 Å for Ir, 0.7 Å for Ca and 0.8 Å for P", "note": "The lattice lengths are the unstrained crystal's, and the bare levels the strained film's.", "hse06_gap_eV": 0.67, "r2scan_rvv10_gap_without_spin_orbit_coupling_eV": 0.55, "spin_orbit_coupling_included": true, "bare_ionisation_energy_eV": 3.68, "bare_electron_affinity_eV": 3.01}, "fit": "1 cell of CaIr₂P₂(10-10) on 2 of HfO₂(101), with [1-210] along [10-1], in 44.7 Å² and 144 atoms; the film is strained by +1.2% and −4.9% in the plane and +2.5% along its normal", "values": {"valence_offset_eV": 4.04, "conduction_offset_eV": -1.6, "work_of_separation_J_per_m2": 1.21, "shortest_distance_across_A": 2.12, "interface_dipole_eV": -0.61, "alignment": "straddling (type I), with the lower conduction edge in CaIr₂P₂ and the higher valence edge in CaIr₂P₂"}, "standard_errors": {}, "definitions": {"valence_offset_eV": "The film's valence edge less the substrate's.", "conduction_offset_eV": "The film's conduction edge less the substrate's.", "work_of_separation_J_per_m2": "The energy to part the interface into two relaxed slabs, with the film still strained.", "shortest_distance_across_A": "The shortest distance between an atom of the substrate and one of the film.", "interface_dipole_eV": "How far joining raises the film's levels against the substrate's, from where a common vacuum level puts them."}, "search": ["the learned potential PET-MAD, with D3's dispersion, relaxed 32 placings, and has a work of separation of 1.40 J/m² for this one", "HfO₂ ends, before relaxing and in one cell of its face, in O₂, Hf₂ at 0.9 Å, O₂ at 1.6 Å, O₂ at 3.1 Å", "CaIr₂P₂ ends, before relaxing and in one cell of its face, in Ir, Ca at 0.7 Å, P at 1.0 Å, P at 1.7 Å (the cut goes through a plane of Ir₂, and leaves it partly filled, with Ir)", "CaIr₂P₂ is chiral, and the search may have laid it in either hand"], "other_endings": [], "bonding": "shortest distance across 2.12 Å (Ir–O, the film's atom first); contacts within 1.17 times their covalent radii and 0.7 Å of both atoms' shortest: Ir–O 2.2 per nm² at 2.12 Å, Ca–O 2.2 per nm² at 2.22 Å", "structure": {"cell_A": [[0.0, 6.265, 0.0], [-7.128, 0.0, 0.0], [0.0, 0.0, 57.6]], "symbols": "O O Hf Hf O O O O Hf Hf O O O O Hf Hf O O O O Hf Hf O O O O Hf Hf O O O O Hf Hf O O O O Hf Hf O O O O Hf Hf O O O O Hf Hf O O O O Hf Hf O O O O Hf Hf O O O O Hf Hf O O O O Hf Hf O O O O Hf Hf O O Ir Ca P P Ir P Ca Ir Ir P Ir P P Ca Ir Ir Ca P P Ir P Ca Ir Ir P Ir P P Ca Ir Ir Ca P P Ir P Ca Ir Ir P Ir P P Ca Ir Ir Ca P P Ir P Ca Ir Ir P Ir P P Ca Ir", "substrate_atoms": 84, "positions_from_the_learned_potential_A": [[-1.8, 5.68, 6.71], [-3.56, 2.24, 6.92], [-3.55, 4.52, 7.65], [-1.79, 1.3, 7.55], [-1.78, 3.64, 8.23], [-3.57, 0.11, 8.47], [-1.79, 1.51, 9.62], [-3.56, 4.26, 9.88], [-3.56, 0.28, 10.52], [-1.78, 3.38, 10.48], [-1.78, 5.68, 11.1], [-3.56, 2.15, 11.37], [-1.78, 3.57, 12.56], [-3.56, 0.02, 12.84], [-3.56, 2.3, 13.43], [-1.78, 5.43, 13.43], [-1.78, 1.45, 14.02], [-3.56, 4.17, 14.31], [-1.78, 5.59, 15.49], [-3.56, 2.05, 15.77], [-3.56, 4.33, 16.37], [-1.78, 1.2, 16.37], [-1.78, 3.47, 16.96], [-3.56, 6.2, 17.24], [-1.78, 1.36, 18.42], [-3.56, 4.08, 18.71], [-3.56, 0.09, 19.3], [-1.78, 3.22, 19.3], [-1.78, 5.5, 19.89], [-3.56, 1.96, 20.17], [-1.75, 3.37, 21.39], [-3.59, 6.15, 21.68], [-3.56, 2.1, 22.22], [-1.79, 5.27, 22.21], [-1.8, 1.26, 22.88], [-3.56, 3.97, 23.07], [-1.83, 5.39, 24.27], [-3.51, 1.93, 24.69], [-3.61, 4.17, 25.12], [-1.78, 0.93, 25.18], [-1.76, 3.59, 25.98], [-3.54, 5.98, 26.17], [-5.36, 5.68, 6.71], [-7.13, 2.24, 6.92], [-7.12, 4.52, 7.65], [-5.35, 1.3, 7.55], [-5.34, 3.64, 8.23], [-0.01, 0.11, 8.47], [-5.35, 1.51, 9.62], [-7.13, 4.26, 9.88], [-7.13, 0.28, 10.52], [-5.35, 3.38, 10.48], [-5.35, 5.68, 11.1], [-7.13, 2.15, 11.37], [-5.35, 3.57, 12.56], [0.0, 0.02, 12.84], [0.0, 2.3, 13.43], [-5.35, 5.43, 13.43], [-5.35, 1.45, 14.02], [0.0, 4.17, 14.31], [-5.35, 5.59, 15.49], [0.0, 2.05, 15.77], [0.0, 4.33, 16.37], [-5.35, 1.2, 16.37], [-5.35, 3.47, 16.96], [0.0, 6.2, 17.24], [-5.35, 1.36, 18.42], [0.0, 4.08, 18.71], [0.0, 0.09, 19.3], [-5.35, 3.22, 19.3], [-5.35, 5.5, 19.89], [0.0, 1.96, 20.17], [-5.36, 3.35, 21.37], [-7.11, 6.17, 21.68], [-0.04, 2.14, 22.22], [-5.35, 5.21, 22.19], [-5.36, 1.37, 22.99], [-7.09, 4.05, 23.1], [-5.24, 5.42, 24.27], [-0.1, 1.99, 24.61], [-7.06, 4.23, 25.14], [-5.43, 1.08, 25.09], [-5.36, 3.27, 25.82], [-7.03, 6.11, 25.94], [-6.75, 5.43, 50.89], [-5.72, 2.69, 50.25], [-1.27, 4.25, 50.06], [-5.16, 5.47, 49.48], [-3.18, 4.51, 48.79], [-2.8, 2.25, 48.92], [-0.82, 0.21, 48.24], [-0.81, 3.18, 47.99], [-4.36, 0.82, 48.09], [-5.87, 2.28, 47.39], [-5.55, 4.56, 47.26], [-3.49, 5.5, 46.71], [-0.49, 4.54, 46.13], [-3.13, 2.72, 45.91], [-6.67, 2.64, 45.26], [-2.0, 5.79, 45.08], [-5.51, 5.93, 44.52], [-1.04, 1.4, 44.18], [-5.22, 2.41, 43.6], [-3.14, 1.48, 43.02], [-2.82, 5.48, 42.95], [-0.78, 3.47, 42.24], [-0.78, 0.17, 42.22], [-4.33, 4.02, 42.25], [-5.85, 5.48, 41.54], [-5.53, 1.49, 41.47], [-3.46, 2.42, 40.9], [-0.47, 1.41, 40.28], [-3.13, 5.93, 39.97], [-6.67, 5.77, 39.41], [-2.0, 2.66, 39.23], [-5.51, 2.8, 38.67], [-1.04, 4.53, 38.33], [-5.22, 5.54, 37.75], [-3.14, 4.61, 37.17], [-2.82, 2.34, 37.1], [-0.78, 0.34, 36.38], [-0.78, 3.3, 36.37], [-4.33, 0.89, 36.4], [-5.85, 2.35, 35.69], [-5.53, 4.62, 35.62], [-3.46, 5.55, 35.04], [-0.47, 4.54, 34.43], [-3.13, 2.8, 34.11], [-6.67, 2.64, 33.56], [-2.0, 5.77, 33.39], [-5.51, 5.85, 32.71], [-1.06, 1.4, 32.53], [-5.19, 2.39, 31.92], [-3.12, 1.42, 31.39], [-2.8, 5.42, 31.24], [-0.72, 3.4, 30.53], [-0.72, 0.07, 30.66], [-4.29, 3.95, 30.53], [-5.87, 5.39, 29.71], [-5.48, 1.4, 29.83], [-3.43, 2.31, 29.18], [-0.35, 1.21, 28.68], [-3.13, 5.84, 28.33], [-1.83, 2.44, 27.7]], "relaxed_positions_A": [[-1.8, 5.68, 6.71], [-3.56, 2.24, 6.92], [-3.55, 4.52, 7.65], [-1.79, 1.3, 7.55], [-1.78, 3.64, 8.23], [-3.57, 0.11, 8.47], [-1.79, 1.51, 9.62], [-3.56, 4.26, 9.88], [-3.56, 0.28, 10.52], [-1.78, 3.38, 10.48], [-1.78, 5.68, 11.1], [-3.56, 2.15, 11.37], [-1.78, 3.57, 12.56], [-3.56, 0.02, 12.84], [-3.56, 2.3, 13.43], [-1.78, 5.43, 13.43], [-1.78, 1.45, 14.02], [-3.56, 4.17, 14.31], [-1.78, 5.59, 15.49], [-3.56, 2.05, 15.77], [-3.56, 4.33, 16.37], [-1.78, 1.2, 16.37], [-1.78, 3.47, 16.96], [-3.56, 6.2, 17.24], [-1.78, 1.36, 18.42], [-3.56, 4.08, 18.71], [-3.56, 0.09, 19.3], [-1.78, 3.22, 19.3], [-1.78, 5.5, 19.89], [-3.56, 1.96, 20.17], [-1.73, 3.42, 21.36], [-3.61, 6.08, 21.64], [-3.57, 2.09, 22.24], [-1.79, 5.3, 22.24], [-1.8, 1.21, 22.63], [-3.52, 3.94, 23.12], [-1.8, 5.44, 24.29], [-3.51, 1.77, 24.61], [-3.57, 4.14, 25.16], [-1.82, 0.92, 25.4], [-1.73, 3.36, 25.82], [-3.39, 5.86, 26.26], [-5.36, 5.68, 6.71], [-7.13, 2.24, 6.92], [-7.12, 4.52, 7.65], [-5.35, 1.3, 7.55], [-5.34, 3.64, 8.23], [-0.01, 0.11, 8.47], [-5.35, 1.51, 9.62], [-7.13, 4.26, 9.88], [-7.13, 0.28, 10.52], [-5.35, 3.38, 10.48], [-5.35, 5.68, 11.1], [-7.13, 2.15, 11.37], [-5.35, 3.57, 12.56], [0.0, 0.02, 12.84], [0.0, 2.3, 13.43], [-5.35, 5.43, 13.43], [-5.35, 1.45, 14.02], [0.0, 4.17, 14.31], [-5.35, 5.59, 15.49], [0.0, 2.05, 15.77], [0.0, 4.33, 16.37], [-5.35, 1.2, 16.37], [-5.35, 3.47, 16.96], [0.0, 6.2, 17.24], [-5.35, 1.36, 18.42], [0.0, 4.08, 18.71], [0.0, 0.09, 19.3], [-5.35, 3.22, 19.3], [-5.35, 5.5, 19.89], [0.0, 1.96, 20.17], [-5.35, 3.36, 21.36], [-7.09, 6.1, 21.64], [-0.06, 2.14, 22.23], [-5.35, 5.21, 22.23], [-5.38, 1.31, 22.93], [-7.08, 4.03, 23.14], [-5.19, 5.41, 24.3], [-0.15, 1.84, 24.49], [-7.07, 4.22, 25.15], [-5.49, 1.07, 25.05], [-5.38, 3.18, 25.73], [-7.0, 6.05, 25.99], [-6.86, 5.35, 50.98], [-5.83, 2.61, 50.35], [-1.38, 4.17, 50.15], [-5.27, 5.39, 49.58], [-3.29, 4.43, 48.89], [-2.91, 2.17, 49.01], [-0.92, 0.13, 48.34], [-0.92, 3.1, 48.09], [-4.47, 0.74, 48.19], [-5.98, 2.2, 47.48], [-5.66, 4.48, 47.36], [-3.6, 5.43, 46.81], [-0.6, 4.47, 46.22], [-3.24, 2.64, 46.01], [-6.78, 2.56, 45.36], [-2.11, 5.71, 45.18], [-5.62, 5.85, 44.61], [-1.14, 1.32, 44.28], [-5.32, 2.33, 43.7], [-3.24, 1.4, 43.12], [-2.93, 5.4, 43.05], [-0.89, 3.39, 42.33], [-0.88, 0.09, 42.32], [-4.44, 3.95, 42.35], [-5.96, 5.41, 41.64], [-5.63, 1.41, 41.57], [-3.57, 2.34, 40.99], [-0.57, 1.33, 40.37], [-3.24, 5.86, 40.06], [-6.78, 5.7, 39.51], [-2.11, 2.58, 39.33], [-5.62, 2.72, 38.76], [-1.14, 4.46, 38.43], [-5.32, 5.46, 37.84], [-3.24, 4.53, 37.27], [-2.93, 2.27, 37.19], [-0.89, 0.26, 36.48], [-0.88, 3.22, 36.47], [-4.44, 0.81, 36.5], [-5.96, 2.27, 35.79], [-5.63, 4.54, 35.72], [-3.57, 5.47, 35.14], [-0.57, 4.47, 34.52], [-3.24, 2.72, 34.21], [-6.78, 2.56, 33.66], [-2.11, 5.7, 33.48], [-5.66, 5.88, 32.89], [-1.19, 1.32, 32.6], [-5.32, 2.4, 31.98], [-3.26, 1.45, 31.42], [-2.95, 5.45, 31.35], [-0.86, 3.38, 30.66], [-0.87, 0.1, 30.63], [-4.49, 4.01, 30.61], [-5.99, 5.47, 29.88], [-5.63, 1.46, 29.84], [-3.59, 2.41, 29.25], [-0.48, 1.26, 28.67], [-3.2, 5.89, 28.47], [-2.02, 2.5, 27.73]], "largest_force_eV_per_A": 0.079}, "notes_on_the_results": {"warnings": ["Alone, the slab of CaIr₂P₂ has states deep in its gap, as a face that isn't fully reconstructed does. Its bare levels, the dipole and the work may therefore be far from a real surface's, and so may the line-up where the crystals hardly bond."]}, "run_times": ["structure search with the learned potential PET-MAD and D3 (144 atoms): 526 s on 16 vCPUs (AMD EPYC).", "r²SCAN+rVV10 potentials and edges of a bulk crystal in our DFT code, 2 runs (6 to 15 atoms): 4 to 7 s each on 16 vCPUs (AMD EPYC).", "HSE06 band edges of a bulk crystal in our DFT code (6 atoms): 7 s on 16 vCPUs (AMD EPYC).", "HSE06 band edges of a bulk crystal in our DFT code (15 atoms): 17 s on 60 vCPUs (AMD EPYC).", "r²SCAN+rVV10 relaxation of a slab in our DFT code, 3 runs (60 to 144 atoms): 52 to 1,348 s each on 16 vCPUs (AMD EPYC, Intel Xeon).", "r²SCAN+rVV10 single point of a slab in our DFT code, 3 runs (60 to 144 atoms): 42 to 411 s each on 16 vCPUs (AMD EPYC, Intel Xeon)."]}